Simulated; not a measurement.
{"series": "On ScF₃(100) at its fivefold site, one Sc atom takes one CO after another", "what_changes": "their number", "about": "These values are gathered from the members' own records, and the series may have further members that aren't given here. A pair of members is compared in the methods that have both. The methods disagree on it if two put it in opposite orders, each by more than any stated margin, and it's otherwise too close to tell if one is within that margin. Signs are counted likewise. A percentage is null where the mean size is within the margin. Agreement between methods doesn't show that they're right.", "quantities": [{"quantity": "the energy to take up the last ligand, in eV", "methods_and_checks": ["A model of a step in thermal atomic layer etching. Materials and reagents are varied systematically, so this pair needn't be a known or workable etch. Each value is the energy of its equation's right side less the left, so a large positive one is a very unfavourable step. What isn't in square brackets is a gas. Each gas is the one written molecule, though some would condense or form dimers, as those of Al and Ga do strongly. Plane-wave PAW DFT, with no zero-point terms. Learned potentials proposed the structures, r²SCAN+rVV10 converged them, and any other method is a single point on those. RPBE has no dispersion term, so can put a state that dispersion binds, as it does a large adsorbed molecule, far too high. This sort of step hasn't been checked against measurements on surfaces. With two or more ligands on the atom, one search alone can miss a far lower form. "], "members": [{"member": "1", "note": "[surface] + CO → [Sc with 1 CO]. Its own record lists a doubt.", "r²SCAN+rVV10": -0.69, "HSE06-D3(BJ)": -0.64, "rev-vdW-DF2": -0.61, "RPBE": -0.3, "ωB97M-V": -0.66}, {"member": "2", "note": "[Sc with 1 CO] + CO → [Sc with 2 CO]. With 2 CO, 1 CO lies under the surface, and no way there was calculated. So that state's energy isn't that of binding on top. In r²SCAN+rVV10 the last CO's uptake costs energy. Only forms that hold it on this Sc atom were counted, so that state may be a forced one, whose energy includes the cost of opening the site, or a lower form was missed. By a learned potential, the surface with 2 CO on its Sc atom is metastable by about 1.2 eV. Its own record lists a doubt.", "r²SCAN+rVV10": 0.38, "HSE06-D3(BJ)": 0.63, "rev-vdW-DF2": 0.59, "RPBE": 1.45, "ωB97M-V": 0.49}], "agreement": {"margin": 0.03, "all methods but RPBE": {"on_each_member's_sign": {"agree": 2, "disagree": 0}, "on_each_pair's_order": {"agree": 1, "disagree": 0}}, "all methods": {"on_each_member's_sign": {"agree": 2, "disagree": 0}, "on_each_pair's_order": {"agree": 1, "disagree": 0}}, "HSE06-D3(BJ) against r²SCAN+rVV10": {"on_each_member's_sign": {"agree": 2, "disagree": 0}, "on_each_pair's_order": {"agree": 1, "disagree": 0}, "mean_difference": 0.15, "mean_absolute_difference_as_percent_of_the_mean_size": 28.0, "mean_absolute_difference_in_changes_between_members_as_percent_of_their_mean_size": 18.7}, "rev-vdW-DF2 against r²SCAN+rVV10": {"on_each_member's_sign": {"agree": 2, "disagree": 0}, "on_each_pair's_order": {"agree": 1, "disagree": 0}, "mean_difference": 0.145, "mean_absolute_difference_as_percent_of_the_mean_size": 27.1, "mean_absolute_difference_in_changes_between_members_as_percent_of_their_mean_size": 12.1}, "ωB97M-V against r²SCAN+rVV10": {"on_each_member's_sign": {"agree": 2, "disagree": 0}, "on_each_pair's_order": {"agree": 1, "disagree": 0}, "mean_difference": 0.07, "mean_absolute_difference_as_percent_of_the_mean_size": 13.1, "mean_absolute_difference_in_changes_between_members_as_percent_of_their_mean_size": 7.5}, "RPBE against r²SCAN+rVV10": {"on_each_member's_sign": {"agree": 2, "disagree": 0}, "on_each_pair's_order": {"agree": 1, "disagree": 0}, "mean_difference": 0.73, "mean_absolute_difference_as_percent_of_the_mean_size": 136.4, "mean_absolute_difference_in_changes_between_members_as_percent_of_their_mean_size": 63.6}}}, {"quantity": "the energy for the atom to leave with its ligands, in eV", "methods_and_checks": ["A model of a step in thermal atomic layer etching. Materials and reagents are varied systematically, so this pair needn't be a known or workable etch. Each value is the energy of its equation's right side less the left, so a large positive one is a very unfavourable step. What isn't in square brackets is a gas. Each gas is the one written molecule, though some would condense or form dimers, as those of Al and Ga do strongly. Plane-wave PAW DFT, with no zero-point terms. Learned potentials proposed the structures, r²SCAN+rVV10 converged them, and any other method is a single point on those. RPBE has no dispersion term, so can put a state that dispersion binds, as it does a large adsorbed molecule, far too high. This sort of step hasn't been checked against measurements on surfaces. With two or more ligands on the atom, one search alone can miss a far lower form. "], "members": [{"member": "1", "note": "[Sc with 1 CO] → [vacancy] + ScF₃(CO). In r²SCAN+rVV10 the vacancy can heal by 0.5 eV. Its own record lists a doubt.", "r²SCAN+rVV10": 5.11, "HSE06-D3(BJ)": 5.58, "rev-vdW-DF2": 4.8, "RPBE": 4.43, "ωB97M-V": 5.19}, {"member": "2", "note": "[Sc with 2 CO] → [vacancy] + ScF₃(CO)₂. With 2 CO, 1 CO lies under the surface, and no way there was calculated. So that state's energy isn't that of binding on top. In r²SCAN+rVV10 the last CO's uptake costs energy. Only forms that hold it on this Sc atom were counted, so that state may be a forced one, whose energy includes the cost of opening the site, or a lower form was missed. By a learned potential, the surface with 2 CO on its Sc atom is metastable by about 1.2 eV. In r²SCAN+rVV10 the vacancy can heal by 0.5 eV. Its own record lists a doubt.", "r²SCAN+rVV10": 4.22, "HSE06-D3(BJ)": 4.49, "rev-vdW-DF2": 3.76, "RPBE": 2.69, "ωB97M-V": 4.25}], "agreement": {"margin": 0.03, "all methods but RPBE": {"on_each_member's_sign": {"agree": 2, "disagree": 0}, "on_each_pair's_order": {"agree": 1, "disagree": 0}}, "all methods": {"on_each_member's_sign": {"agree": 2, "disagree": 0}, "on_each_pair's_order": {"agree": 1, "disagree": 0}}, "HSE06-D3(BJ) against r²SCAN+rVV10": {"on_each_member's_sign": {"agree": 2, "disagree": 0}, "on_each_pair's_order": {"agree": 1, "disagree": 0}, "mean_difference": 0.37, "mean_absolute_difference_as_percent_of_the_mean_size": 7.9, "mean_absolute_difference_in_changes_between_members_as_percent_of_their_mean_size": 22.5}, "rev-vdW-DF2 against r²SCAN+rVV10": {"on_each_member's_sign": {"agree": 2, "disagree": 0}, "on_each_pair's_order": {"agree": 1, "disagree": 0}, "mean_difference": -0.385, "mean_absolute_difference_as_percent_of_the_mean_size": 8.3, "mean_absolute_difference_in_changes_between_members_as_percent_of_their_mean_size": 16.9}, "ωB97M-V against r²SCAN+rVV10": {"on_each_member's_sign": {"agree": 2, "disagree": 0}, "on_each_pair's_order": {"agree": 1, "disagree": 0}, "mean_difference": 0.055, "mean_absolute_difference_as_percent_of_the_mean_size": 1.2, "mean_absolute_difference_in_changes_between_members_as_percent_of_their_mean_size": 5.6}, "RPBE against r²SCAN+rVV10": {"on_each_member's_sign": {"agree": 2, "disagree": 0}, "on_each_pair's_order": {"agree": 1, "disagree": 0}, "mean_difference": -1.11, "mean_absolute_difference_as_percent_of_the_mean_size": 23.7, "mean_absolute_difference_in_changes_between_members_as_percent_of_their_mean_size": 95.5}}}, {"quantity": "the energy of the whole removal from this site, in eV", "methods_and_checks": ["A model of a step in thermal atomic layer etching. Materials and reagents are varied systematically, so this pair needn't be a known or workable etch. Each value is the energy of its equation's right side less the left, so a large positive one is a very unfavourable step. What isn't in square brackets is a gas. Each gas is the one written molecule, though some would condense or form dimers, as those of Al and Ga do strongly. Plane-wave PAW DFT, with no zero-point terms. Learned potentials proposed the structures, r²SCAN+rVV10 converged them, and any other method is a single point on those. RPBE has no dispersion term, so can put a state that dispersion binds, as it does a large adsorbed molecule, far too high. This sort of step hasn't been checked against measurements on surfaces. With two or more ligands on the atom, one search alone can miss a far lower form. "], "members": [{"member": "1", "note": "[surface] + CO → [vacancy] + ScF₃(CO). In r²SCAN+rVV10 the vacancy can heal by 0.5 eV. Its own record lists a doubt.", "r²SCAN+rVV10": 4.42, "HSE06-D3(BJ)": 4.94, "rev-vdW-DF2": 4.19, "RPBE": 4.12, "ωB97M-V": 4.53}, {"member": "2", "note": "[surface] + 2 CO → [vacancy] + ScF₃(CO)₂. In r²SCAN+rVV10 the vacancy can heal by 0.5 eV. Its own record lists a doubt.", "r²SCAN+rVV10": 3.91, "HSE06-D3(BJ)": 4.48, "rev-vdW-DF2": 3.75, "RPBE": 3.83, "ωB97M-V": 4.07}], "agreement": {"margin": 0.03, "all methods but RPBE": {"on_each_member's_sign": {"agree": 2, "disagree": 0}, "on_each_pair's_order": {"agree": 1, "disagree": 0}}, "all methods": {"on_each_member's_sign": {"agree": 2, "disagree": 0}, "on_each_pair's_order": {"agree": 1, "disagree": 0}}, "HSE06-D3(BJ) against r²SCAN+rVV10": {"on_each_member's_sign": {"agree": 2, "disagree": 0}, "on_each_pair's_order": {"agree": 1, "disagree": 0}, "mean_difference": 0.545, "mean_absolute_difference_as_percent_of_the_mean_size": 13.1, "mean_absolute_difference_in_changes_between_members_as_percent_of_their_mean_size": 9.8}, "rev-vdW-DF2 against r²SCAN+rVV10": {"on_each_member's_sign": {"agree": 2, "disagree": 0}, "on_each_pair's_order": {"agree": 1, "disagree": 0}, "mean_difference": -0.195, "mean_absolute_difference_as_percent_of_the_mean_size": 4.7, "mean_absolute_difference_in_changes_between_members_as_percent_of_their_mean_size": 13.7}, "ωB97M-V against r²SCAN+rVV10": {"on_each_member's_sign": {"agree": 2, "disagree": 0}, "on_each_pair's_order": {"agree": 1, "disagree": 0}, "mean_difference": 0.135, "mean_absolute_difference_as_percent_of_the_mean_size": 3.2, "mean_absolute_difference_in_changes_between_members_as_percent_of_their_mean_size": 9.8}, "RPBE against r²SCAN+rVV10": {"on_each_member's_sign": {"agree": 2, "disagree": 0}, "on_each_pair's_order": {"agree": 1, "disagree": 0}, "mean_difference": -0.19, "mean_absolute_difference_as_percent_of_the_mean_size": 4.6, "mean_absolute_difference_in_changes_between_members_as_percent_of_their_mean_size": 43.1}}}, {"quantity": "the energy of the whole removal from the bulk crystal, in eV", "methods_and_checks": ["A model of a step in thermal atomic layer etching. Materials and reagents are varied systematically, so this pair needn't be a known or workable etch. Each value is the energy of its equation's right side less the left, so a large positive one is a very unfavourable step. What isn't in square brackets is a gas. Each gas is the one written molecule, though some would condense or form dimers, as those of Al and Ga do strongly. Plane-wave PAW DFT, with no zero-point terms. Learned potentials proposed the structures, r²SCAN+rVV10 converged them, and any other method is a single point on those. RPBE has no dispersion term, so can put a state that dispersion binds, as it does a large adsorbed molecule, far too high. This sort of step hasn't been checked against measurements on surfaces. With two or more ligands on the atom, one search alone can miss a far lower form. "], "members": [{"member": "1", "note": "[Sc's share of the crystal] + CO → ScF₃(CO). Its own record lists a doubt.", "r²SCAN+rVV10": 3.14, "HSE06-D3(BJ)": 3.11, "rev-vdW-DF2": 2.68, "RPBE": 2.03, "ωB97M-V": 3.22}, {"member": "2", "note": "[Sc's share of the crystal] + 2 CO → ScF₃(CO)₂. Its own record lists a doubt.", "r²SCAN+rVV10": 2.63, "HSE06-D3(BJ)": 2.65, "rev-vdW-DF2": 2.24, "RPBE": 1.74, "ωB97M-V": 2.77}], "agreement": {"margin": 0.03, "all methods but RPBE": {"on_each_member's_sign": {"agree": 2, "disagree": 0}, "on_each_pair's_order": {"agree": 1, "disagree": 0}}, "all methods": {"on_each_member's_sign": {"agree": 2, "disagree": 0}, "on_each_pair's_order": {"agree": 1, "disagree": 0}}, "HSE06-D3(BJ) against r²SCAN+rVV10": {"on_each_member's_sign": {"agree": 2, "disagree": 0}, "on_each_pair's_order": {"agree": 1, "disagree": 0}, "mean_difference": -0.005, "mean_absolute_difference_as_percent_of_the_mean_size": 0.9, "mean_absolute_difference_in_changes_between_members_as_percent_of_their_mean_size": 9.8}, "rev-vdW-DF2 against r²SCAN+rVV10": {"on_each_member's_sign": {"agree": 2, "disagree": 0}, "on_each_pair's_order": {"agree": 1, "disagree": 0}, "mean_difference": -0.425, "mean_absolute_difference_as_percent_of_the_mean_size": 14.7, "mean_absolute_difference_in_changes_between_members_as_percent_of_their_mean_size": 13.7}, "ωB97M-V against r²SCAN+rVV10": {"on_each_member's_sign": {"agree": 2, "disagree": 0}, "on_each_pair's_order": {"agree": 1, "disagree": 0}, "mean_difference": 0.11, "mean_absolute_difference_as_percent_of_the_mean_size": 3.8, "mean_absolute_difference_in_changes_between_members_as_percent_of_their_mean_size": 11.8}, "RPBE against r²SCAN+rVV10": {"on_each_member's_sign": {"agree": 2, "disagree": 0}, "on_each_pair's_order": {"agree": 1, "disagree": 0}, "mean_difference": -1.0, "mean_absolute_difference_as_percent_of_the_mean_size": 34.7, "mean_absolute_difference_in_changes_between_members_as_percent_of_their_mean_size": 43.1}}}]}